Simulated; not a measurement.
{"material": "R-3m RbLaO₂(0001) on I4/mmm CaO₂(001)", "family": "junctions of semiconductors and insulators", "design": {"substrate": "CaO2", "film": "RbLaO2", "fit": 1}, "method": "One abrupt interface between two stoichiometric slabs in vacuum, at 0 K, with the film strained to the substrate. Each crystal was relaxed beforehand in r²SCAN+rVV10 in VASP. The learned potential PET-MAD ranked its faces and endings, and with D3 chose the arrangement, and but for a ferromagnet set the film's thinning and inner displacements and each slab's far face, which DFT holds as they are. r²SCAN+rVV10 in our DFT code (PAW, 480 eV, dipole correction) relaxed up to 6 Å on each side of the interface, and the same atoms of each slab alone, for up to three pairs of endings. The values are those of the pair with the highest work of separation less what its two cuts cost in the potential. Band edges are those of the unstrained bulk crystals in HSE06, plus any spin–orbit shift from r²SCAN in VASP, lined up by the atoms' potentials in each slab's middle, and followed to the interface along any field there.", "check_against_measurements": {"summary": "The valence offsets were compared with published measurements on 103 pairs, whatever face was measured, and the conduction offsets on 40, many of them derived from measured gaps. They were 0.91 and 0.93 eV off (root mean square). Half of the valence offsets were within 0.38 eV, but 19 missed by over 1 eV, and the worst by 3.9 eV. Sorted afterwards, those with a face that is said to be made neutral by a partly filled plane, or with a warning of a field, did no better than predicting no change, and those with a gap of over 6 eV were about 1.2 eV off. The work and the dipole are unchecked. About a fifth of the library was added after this comparison: most of its magnets, ordered alloys and semimetals, every crystal of over 24 atoms, and those with Pr, Nd or a noble gas.", "properties": {"valence offset": {"bar": "missed, with a mean error in a change of 0.92 eV, against a bar of 0.35 and 1.76 for predicting no change", "least_change_taken_as_resolved": "0.95 eV"}, "conduction offset": {"bar": "missed, with a mean error in a change of 0.70 eV, against a bar of 0.35 and 1.42 for predicting no change", "least_change_taken_as_resolved": "0.95 eV"}}}, "known_limit": "Our DFT code often warns that a k-mesh, which is shifted off Γ, lacks the crystal's symmetry. For 107 bulk crystals with that warning, the HSE06 gaps were within 0.1 eV of VASP's. Its effect on the slabs is untested.", "warnings": ["Nothing tests whether the two crystals would react, or whether this interface could be grown. Other faces, endings or oxygen contents can give very different values."], "caution": "Some of these results are doubtful; see the notes after them.", "substrate": {"formula": "CaO2", "space_group": "I4/mmm", "lattice_lengths_A": [3.273, 3.273, 6.634], "face": "(001)", "cells_in_the_ending": 1, "outer_planes_before_relaxing": "O, Ca at 0.8 Å, O at 1.5 Å", "hse06_gap_eV": 5.11, "spin_orbit_coupling_included": false, "bare_ionisation_energy_eV": 6.45, "bare_electron_affinity_eV": 1.34}, "film": {"formula": "RbLaO2", "space_group": "R-3m", "lattice_lengths_A": [3.722, 3.722, 19.47], "face": "(0001)", "cells_in_the_ending": 2, "outer_planes_before_relaxing": "Rb, O₂ at 2.1 Å", "hse06_gap_eV": 4.75, "spin_orbit_coupling_included": true, "bare_ionisation_energy_eV": 2.48, "bare_electron_affinity_eV": -2.27}, "fit": "8 cells of RbLaO₂(0001) on 9 of CaO₂(001), with [11-20] along [120], in 96.4 Å² and 258 atoms; the film is strained by +3.7% and −3.1% in the plane and +0.0% along its normal", "values": {"valence_offset_eV": 3.62, "conduction_offset_eV": 3.26, "work_of_separation_J_per_m2": 0.21, "shortest_distance_across_A": 3.04, "interface_dipole_eV": -0.34, "alignment": "staggered (type II), with the lower conduction edge in CaO₂ and the higher valence edge in RbLaO₂"}, "standard_errors": {}, "definitions": {"valence_offset_eV": "The film's valence edge less the substrate's.", "conduction_offset_eV": "The film's conduction edge less the substrate's.", "work_of_separation_J_per_m2": "The energy to part the interface into two relaxed slabs, with the film still strained.", "shortest_distance_across_A": "The shortest distance between an atom of the substrate and one of the film.", "interface_dipole_eV": "How far joining raises the film's levels against the substrate's, from where a common vacuum level puts them."}, "search": ["the learned potential PET-MAD, with D3's dispersion, relaxed 32 placings, and has a work of separation of 0.67 J/m² for this one", "CaO₂ ends, before relaxing and in one cell of its face, in O, Ca at 0.8 Å, O at 1.5 Å", "RbLaO₂(0001) is made neutral by a partly filled outer plane, and ends, before relaxing and in 2 cells of its face, in Rb, O₂ at 2.1 Å"], "other_endings": [], "bonding": "shortest distance across 3.04 Å (Rb–O, the film's atom first); contacts within 1.17 times their covalent radii and 0.7 Å of both atoms' shortest: Rb–O 6.2 per nm² at 3.04–3.19 Å, Rb–Ca 3.1 per nm² at 3.52–3.62 Å", "structure": {"cell_A": [[3.273, 6.546, 0.0], [-13.092, 3.273, 0.0], [0.0, 0.0, 53.76]], "symbols": "O Ca O O Ca O O Ca O O Ca O O Ca O O Ca O O Ca O O Ca O O Ca O O Ca O O Ca O O Ca O O Ca O O Ca O O Ca O O Ca O O Ca O O Ca O O Ca O O Ca O O Ca O O Ca O O Ca O O Ca O O Ca O O Ca O O Ca O O Ca O O Ca O O Ca O O Ca O O Ca O O Ca O O Ca O O Ca O O Ca O O Ca O O Ca O O Ca O O Ca O O Ca O O Ca O O Ca O O Ca O O Ca O O Ca O O Ca O O Ca O O Ca O O Ca O O Ca O O Ca O O Ca O O Ca O Rb O O La La O O Rb Rb O O La La O O Rb Rb O O La La O O Rb Rb O O La La O O Rb Rb O O La La O O Rb Rb O O La La O O Rb Rb O O La La O O Rb Rb O O La La O O Rb Rb O O La La O O Rb Rb O O La La O O Rb Rb O O La La O O Rb Rb O O La La O O Rb", "substrate_atoms": 162, "positions_from_the_learned_potential_A": [[-9.82, 3.26, 7.1], [-8.19, 4.9, 7.92], [-9.82, 3.27, 8.61], [-8.2, 4.91, 10.46], [-9.83, 3.27, 11.22], [-8.18, 4.91, 11.96], [-9.82, 3.27, 13.77], [-8.18, 4.91, 14.52], [-9.82, 3.27, 15.28], [-8.18, 4.91, 17.09], [-9.82, 3.27, 17.84], [-8.18, 4.91, 18.59], [-9.82, 3.27, 20.41], [-8.18, 4.9, 21.04], [-9.77, 3.21, 21.91], [-8.19, 4.91, 23.83], [-9.84, 3.27, 24.33], [-8.15, 4.86, 25.34], [-9.82, 6.54, 7.1], [-8.19, 8.18, 7.92], [-9.82, 6.54, 8.61], [-8.2, 8.19, 10.46], [-9.83, 6.55, 11.22], [-8.18, 8.18, 11.96], [-9.82, 6.55, 13.77], [-8.18, 8.18, 14.52], [-9.82, 6.55, 15.28], [-8.18, 8.18, 17.09], [-9.82, 6.55, 17.84], [-8.18, 8.18, 18.59], [-9.82, 6.55, 20.41], [-8.18, 8.17, 21.07], [-9.78, 6.49, 21.92], [-8.2, 8.18, 23.78], [-9.82, 6.54, 24.47], [-8.1, 8.12, 25.3], [-6.55, 3.26, 7.1], [-4.91, 4.9, 7.92], [-6.55, 3.27, 8.61], [-4.92, 4.91, 10.46], [-6.56, 3.27, 11.22], [-4.91, 4.91, 11.96], [-6.55, 3.27, 13.77], [-4.91, 4.91, 14.52], [-6.55, 3.27, 15.28], [-4.91, 4.91, 17.09], [-6.55, 3.27, 17.84], [-4.91, 4.91, 18.59], [-6.55, 3.27, 20.41], [-4.89, 4.89, 21.07], [-6.51, 3.24, 21.91], [-4.89, 4.91, 23.78], [-6.53, 3.27, 24.32], [-4.94, 4.92, 25.3], [-6.55, 6.54, 7.1], [-4.91, 8.18, 7.92], [-6.55, 6.54, 8.61], [-4.92, 8.19, 10.46], [-6.56, 6.55, 11.22], [-4.91, 8.18, 11.96], [-6.55, 6.55, 13.77], [-4.91, 8.18, 14.52], [-6.55, 6.55, 15.28], [-4.91, 8.18, 17.09], [-6.55, 6.55, 17.84], [-4.91, 8.18, 18.59], [-6.55, 6.55, 20.41], [-4.89, 8.17, 21.05], [-6.51, 6.49, 21.9], [-4.91, 8.18, 23.81], [-6.54, 6.54, 24.21], [-4.88, 8.18, 25.33], [-3.28, 3.26, 7.1], [-1.64, 4.9, 7.92], [-3.27, 3.27, 8.61], [-1.65, 4.91, 10.46], [-3.28, 3.27, 11.22], [-1.64, 4.91, 11.96], [-3.27, 3.27, 13.77], [-1.64, 4.91, 14.52], [-3.27, 3.27, 15.28], [-1.64, 4.91, 17.09], [-3.27, 3.27, 17.84], [-1.64, 4.91, 18.59], [-3.27, 3.27, 20.41], [-1.64, 4.9, 21.06], [-3.22, 3.2, 21.91], [-1.65, 4.9, 23.79], [-3.28, 3.27, 24.4], [-1.59, 4.85, 25.31], [-3.28, 6.54, 7.1], [-4.91, 1.63, 7.92], [-3.27, 6.54, 8.61], [-4.92, 1.64, 10.46], [-3.28, 6.55, 11.22], [-4.91, 1.64, 11.96], [-3.27, 6.55, 13.77], [-4.91, 1.64, 14.52], [-3.27, 6.55, 15.28], [-4.91, 1.64, 17.09], [-3.27, 6.55, 17.84], [-4.91, 1.64, 18.59], [-3.27, 6.55, 20.41], [-4.9, 1.62, 21.08], [-3.23, 6.5, 21.92], [-4.92, 1.63, 23.77], [-3.26, 6.54, 24.45], [-4.84, 1.59, 25.29], [-9.82, 9.81, 7.1], [-11.46, 4.9, 7.92], [-9.82, 9.81, 8.61], [-11.47, 4.91, 10.46], [3.26, 6.55, 11.22], [-11.46, 4.91, 11.96], [0.0, 0.0, 13.77], [-11.46, 4.91, 14.52], [0.0, 0.0, 15.28], [-11.46, 4.91, 17.09], [0.0, 0.0, 17.84], [-11.46, 4.91, 18.59], [0.0, 0.0, 20.41], [-11.44, 4.89, 21.07], [-9.78, 9.78, 21.92], [-11.45, 4.91, 23.79], [-9.8, 9.81, 24.4], [-11.45, 4.9, 25.31], [-0.0, 3.26, 7.1], [1.63, 4.9, 7.92], [-0.0, 3.27, 8.61], [1.62, 4.91, 10.46], [-0.01, 3.27, 11.22], [1.64, 4.91, 11.96], [-0.0, 3.27, 13.77], [1.64, 4.91, 14.52], [-0.0, 3.27, 15.28], [1.64, 4.91, 17.09], [-0.0, 3.27, 17.84], [1.64, 4.91, 18.59], [-0.0, 3.27, 20.41], [1.66, 4.89, 21.06], [0.04, 3.23, 21.91], [1.66, 4.9, 23.81], [0.01, 3.26, 24.25], [1.63, 4.93, 25.33], [-0.0, 6.54, 7.1], [-1.64, 1.63, 7.92], [-0.0, 6.54, 8.61], [-1.65, 1.64, 10.46], [-0.01, 6.55, 11.22], [-1.64, 1.64, 11.96], [-0.0, 6.55, 13.77], [-1.64, 1.64, 14.52], [-0.0, 6.55, 15.28], [-1.64, 1.64, 17.09], [-0.0, 6.55, 17.84], [-1.64, 1.64, 18.59], [-0.0, 6.55, 20.41], [-1.63, 1.62, 21.04], [0.05, 6.48, 21.91], [-1.64, 1.63, 23.82], [-0.01, 6.54, 24.25], [-1.59, 1.63, 25.33], [1.37, 6.4, 46.66], [-10.07, 8.74, 44.72], [-0.49, 5.35, 44.89], [-4.04, 1.06, 43.78], [1.3, 4.32, 43.54], [1.11, 6.52, 42.41], [-2.47, 6.47, 42.48], [-0.65, 5.4, 40.44], [-10.06, 8.67, 40.44], [1.27, 4.31, 38.38], [-4.05, 1.04, 38.38], [-9.92, 6.49, 37.19], [1.13, 6.49, 37.19], [-0.66, 5.39, 36.0], [-10.07, 8.67, 36.0], [-4.05, 1.04, 33.94], [1.26, 4.31, 33.94], [1.12, 6.45, 32.04], [-10.0, 6.49, 31.96], [-10.07, 8.65, 30.62], [-0.69, 5.38, 30.86], [-0.8, 7.51, 29.75], [1.12, 4.33, 29.6], [0.81, 6.59, 27.68], [-6.0, 6.4, 46.66], [-4.34, 5.47, 44.72], [-7.86, 5.35, 44.89], [-8.14, 7.61, 43.78], [-6.06, 4.32, 43.54], [-6.26, 6.52, 42.41], [-9.84, 6.47, 42.48], [-8.01, 5.4, 40.44], [-4.33, 5.4, 40.44], [-6.09, 4.31, 38.38], [-8.14, 7.59, 38.38], [-4.19, 3.22, 37.19], [-6.24, 6.49, 37.19], [-8.02, 5.39, 36.0], [-4.34, 5.39, 36.0], [-8.15, 7.58, 33.94], [-6.1, 4.31, 33.94], [-6.25, 6.45, 32.04], [-4.27, 3.22, 31.97], [-4.34, 5.37, 30.62], [-8.05, 5.38, 30.85], [-8.15, 7.5, 29.73], [-6.24, 4.33, 29.59], [-6.5, 6.56, 27.64], [-0.27, 3.13, 46.66], [-11.7, 5.47, 44.72], [-2.13, 2.08, 44.89], [-2.41, 4.34, 43.78], [-0.33, 1.04, 43.54], [-0.53, 3.25, 42.41], [-4.11, 3.19, 42.48], [-2.28, 2.13, 40.44], [-11.69, 5.4, 40.44], [-0.36, 1.04, 38.38], [-2.41, 4.31, 38.38], [-11.56, 3.22, 37.19], [-0.51, 3.22, 37.19], [-2.29, 2.12, 36.0], [-11.7, 5.39, 36.0], [-2.42, 4.31, 33.94], [-0.37, 1.04, 33.94], [-0.52, 3.18, 32.05], [-11.64, 3.21, 31.97], [-11.7, 5.37, 30.64], [-2.32, 2.11, 30.84], [-2.41, 4.23, 29.73], [-0.52, 1.05, 29.58], [-0.67, 3.27, 27.68], [-7.63, 3.13, 46.66], [-5.97, 2.19, 44.72], [-6.22, 8.62, 44.89], [-9.77, 4.34, 43.78], [-4.43, 7.59, 43.54], [-7.89, 3.25, 42.41], [-11.47, 3.19, 42.48], [-6.37, 8.67, 40.44], [-5.96, 2.13, 40.44], [-4.46, 7.59, 38.38], [-9.77, 4.31, 38.38], [-2.55, 6.49, 37.19], [-7.87, 3.22, 37.19], [-6.38, 8.67, 36.0], [-5.97, 2.12, 36.0], [-9.78, 4.31, 33.94], [-4.46, 7.58, 33.94], [-7.88, 3.18, 32.05], [-2.64, 6.48, 31.97], [-5.98, 2.1, 30.64], [-6.42, 8.65, 30.85], [-9.79, 4.23, 29.73], [-4.61, 7.59, 29.59], [-8.1, 3.27, 27.73]], "relaxed_positions_A": [[-9.82, 3.26, 7.1], [-8.19, 4.9, 7.92], [-9.82, 3.27, 8.61], [-8.2, 4.91, 10.46], [-9.83, 3.27, 11.22], [-8.18, 4.91, 11.96], [-9.82, 3.27, 13.77], [-8.18, 4.91, 14.52], [-9.82, 3.27, 15.28], [-8.18, 4.91, 17.09], [-9.82, 3.27, 17.84], [-8.18, 4.91, 18.59], [-9.82, 3.27, 20.41], [-8.18, 4.89, 21.13], [-9.78, 3.21, 21.9], [-8.2, 4.92, 23.75], [-9.83, 3.27, 24.39], [-8.16, 4.87, 25.26], [-9.82, 6.54, 7.1], [-8.19, 8.18, 7.92], [-9.82, 6.54, 8.61], [-8.2, 8.19, 10.46], [-9.83, 6.55, 11.22], [-8.18, 8.18, 11.96], [-9.82, 6.55, 13.77], [-8.18, 8.18, 14.52], [-9.82, 6.55, 15.28], [-8.18, 8.18, 17.09], [-9.82, 6.55, 17.84], [-8.18, 8.18, 18.59], [-9.82, 6.55, 20.41], [-8.18, 8.16, 21.17], [-9.79, 6.5, 21.9], [-8.2, 8.18, 23.74], [-9.82, 6.54, 24.57], [-8.14, 8.15, 25.24], [-6.55, 3.26, 7.1], [-4.91, 4.9, 7.92], [-6.55, 3.27, 8.61], [-4.92, 4.91, 10.46], [-6.56, 3.27, 11.22], [-4.91, 4.91, 11.96], [-6.55, 3.27, 13.77], [-4.91, 4.91, 14.52], [-6.55, 3.27, 15.28], [-4.91, 4.91, 17.09], [-6.55, 3.27, 17.84], [-4.91, 4.91, 18.59], [-6.55, 3.27, 20.41], [-4.89, 4.89, 21.17], [-6.53, 3.24, 21.9], [-4.88, 4.9, 23.73], [-6.53, 3.26, 24.38], [-4.94, 4.91, 25.24], [-6.55, 6.54, 7.1], [-4.91, 8.18, 7.92], [-6.55, 6.54, 8.61], [-4.92, 8.19, 10.46], [-6.56, 6.55, 11.22], [-4.91, 8.18, 11.96], [-6.55, 6.55, 13.77], [-4.91, 8.18, 14.52], [-6.55, 6.55, 15.28], [-4.91, 8.18, 17.09], [-6.55, 6.55, 17.84], [-4.91, 8.18, 18.59], [-6.55, 6.55, 20.41], [-4.89, 8.16, 21.14], [-6.52, 6.5, 21.89], [-4.9, 8.17, 23.75], [-6.54, 6.54, 24.3], [-4.91, 8.19, 25.26], [-3.28, 3.26, 7.1], [-1.64, 4.9, 7.92], [-3.27, 3.27, 8.61], [-1.65, 4.91, 10.46], [-3.28, 3.27, 11.22], [-1.64, 4.91, 11.96], [-3.27, 3.27, 13.77], [-1.64, 4.91, 14.52], [-3.27, 3.27, 15.28], [-1.64, 4.91, 17.09], [-3.27, 3.27, 17.84], [-1.64, 4.91, 18.59], [-3.27, 3.27, 20.41], [-1.64, 4.89, 21.15], [-3.24, 3.21, 21.9], [-1.66, 4.92, 23.74], [-3.28, 3.27, 24.48], [-1.6, 4.87, 25.25], [-3.28, 6.54, 7.1], [-4.91, 1.63, 7.92], [-3.27, 6.54, 8.61], [-4.92, 1.64, 10.46], [-3.28, 6.55, 11.22], [-4.91, 1.64, 11.96], [-3.27, 6.55, 13.77], [-4.91, 1.64, 14.52], [-3.27, 6.55, 15.28], [-4.91, 1.64, 17.09], [-3.27, 6.55, 17.84], [-4.91, 1.64, 18.59], [-3.27, 6.55, 20.41], [-4.9, 1.61, 21.18], [-3.25, 6.51, 21.9], [-4.92, 1.63, 23.72], [-3.27, 6.54, 24.57], [-4.88, 1.61, 25.23], [-9.82, 9.81, 7.1], [-11.46, 4.9, 7.92], [-9.82, 9.81, 8.61], [-11.47, 4.91, 10.46], [3.26, 6.55, 11.22], [-11.46, 4.91, 11.96], [0.0, 0.0, 13.77], [-11.46, 4.91, 14.52], [0.0, 0.0, 15.28], [-11.46, 4.91, 17.09], [0.0, 0.0, 17.84], [-11.46, 4.91, 18.59], [0.0, 0.0, 20.41], [-11.44, 4.89, 21.18], [-9.8, 9.79, 21.9], [-11.44, 4.91, 23.72], [-9.81, 9.81, 24.48], [-11.47, 4.9, 25.23], [-0.0, 3.26, 7.1], [1.63, 4.9, 7.92], [-0.0, 3.27, 8.61], [1.62, 4.91, 10.46], [-0.01, 3.27, 11.22], [1.64, 4.91, 11.96], [0.0, 3.27, 13.77], [1.64, 4.91, 14.52], [0.0, 3.27, 15.28], [1.64, 4.91, 17.09], [0.0, 3.27, 17.84], [1.64, 4.91, 18.59], [0.0, 3.27, 20.41], [1.66, 4.88, 21.15], [0.02, 3.24, 21.9], [1.67, 4.89, 23.74], [0.01, 3.27, 24.32], [1.61, 4.92, 25.25], [-0.0, 6.54, 7.1], [-1.64, 1.63, 7.92], [-0.0, 6.54, 8.61], [-1.65, 1.64, 10.46], [-0.01, 6.55, 11.22], [-1.64, 1.64, 11.96], [0.0, 6.55, 13.77], [-1.64, 1.64, 14.52], [0.0, 6.55, 15.28], [-1.64, 1.64, 17.09], [0.0, 6.55, 17.84], [-1.64, 1.64, 18.59], [0.0, 6.55, 20.41], [-1.62, 1.61, 21.13], [0.04, 6.49, 21.9], [-1.64, 1.63, 23.75], [-0.0, 6.54, 24.32], [-1.63, 1.62, 25.26], [1.36, 6.39, 46.73], [-10.07, 8.73, 44.79], [-0.5, 5.34, 44.96], [-4.05, 1.05, 43.86], [1.3, 4.3, 43.61], [1.1, 6.51, 42.48], [-2.48, 6.45, 42.56], [-0.65, 5.39, 40.51], [-10.06, 8.66, 40.51], [1.27, 4.3, 38.45], [-4.05, 1.03, 38.45], [-9.93, 6.48, 37.26], [1.12, 6.48, 37.26], [-0.66, 5.38, 36.07], [-10.07, 8.65, 36.07], [-4.06, 1.02, 34.01], [1.26, 4.3, 34.01], [1.16, 6.44, 32.01], [-10.01, 6.51, 31.92], [-10.07, 8.63, 30.64], [-0.69, 5.38, 30.91], [-0.77, 7.5, 29.71], [1.1, 4.36, 29.52], [0.86, 6.55, 27.84], [-6.0, 6.39, 46.73], [-4.34, 5.46, 44.79], [-7.86, 5.34, 44.96], [-8.14, 7.6, 43.86], [-6.07, 4.3, 43.61], [-6.26, 6.51, 42.48], [-9.84, 6.45, 42.56], [-8.02, 5.39, 40.51], [-4.33, 5.39, 40.51], [-6.1, 4.3, 38.45], [-8.14, 7.57, 38.45], [-4.2, 3.2, 37.26], [-6.24, 6.48, 37.26], [-8.03, 5.38, 36.07], [-4.34, 5.38, 36.07], [-8.15, 7.57, 34.01], [-6.11, 4.3, 34.01], [-6.21, 6.44, 32.01], [-4.28, 3.24, 31.92], [-4.34, 5.36, 30.64], [-8.06, 5.38, 30.91], [-8.13, 7.49, 29.7], [-6.27, 4.36, 29.52], [-6.48, 6.55, 27.82], [-0.28, 3.12, 46.73], [-11.71, 5.46, 44.79], [-2.14, 2.06, 44.96], [-2.41, 4.33, 43.86], [-0.34, 1.03, 43.61], [-0.53, 3.24, 42.48], [-4.11, 3.18, 42.56], [-2.29, 2.11, 40.51], [-11.7, 5.39, 40.51], [-0.37, 1.03, 38.45], [-2.42, 4.3, 38.45], [-11.56, 3.2, 37.26], [-0.51, 3.2, 37.26], [-2.3, 2.11, 36.07], [-11.71, 5.38, 36.07], [-2.42, 4.3, 34.01], [-0.38, 1.02, 34.01], [-0.48, 3.17, 32.01], [-11.64, 3.23, 31.93], [-11.71, 5.36, 30.65], [-2.33, 2.11, 30.9], [-2.4, 4.22, 29.7], [-0.55, 1.08, 29.51], [-0.73, 3.28, 27.83], [-7.64, 3.12, 46.73], [-5.98, 2.18, 44.79], [-6.23, 8.61, 44.96], [-9.78, 4.33, 43.86], [-4.43, 7.58, 43.61], [-7.9, 3.24, 42.48], [-11.48, 3.18, 42.56], [-6.38, 8.66, 40.51], [-5.97, 2.11, 40.51], [-4.46, 7.57, 38.45], [-9.78, 4.3, 38.45], [-2.56, 6.48, 37.26], [-7.88, 3.2, 37.26], [-6.39, 8.65, 36.07], [-5.98, 2.11, 36.07], [-9.79, 4.3, 34.01], [-4.47, 7.57, 34.01], [-7.85, 3.17, 32.01], [-2.64, 6.51, 31.93], [-5.98, 2.09, 30.65], [-6.42, 8.65, 30.9], [-9.77, 4.23, 29.71], [-4.64, 7.62, 29.52], [-8.11, 3.28, 27.86]], "largest_force_eV_per_A": 0.025}, "notes_on_the_results": {"warnings": ["The slab of CaO₂ carries a field, by which its levels are put 0.13 eV lower at the interface than in its middle. The values are less sure for that.", "Alone, the slab of RbLaO₂ has states deep in its gap, as a face that isn't fully reconstructed does. Its bare levels, the dipole and the work may therefore be far from a real surface's."]}, "run_times": ["structure search with the learned potential PET-MAD and D3 (258 atoms): 504 s on 16 vCPUs (AMD EPYC).", "r²SCAN+rVV10 potentials and edges of a bulk crystal in our DFT code, 2 runs (3 to 4 atoms): 4 to 8 s each on 16 vCPUs (AMD EPYC).", "HSE06 band edges of a bulk crystal in our DFT code, 2 runs (3 to 4 atoms): 6 to 8 s each on 16 vCPUs (AMD EPYC).", "r²SCAN+rVV10 relaxation of a slab in our DFT code, 3 runs (96 to 258 atoms): 284 to 1,158 s each on 16 vCPUs (AMD EPYC, Intel Xeon).", "r²SCAN+rVV10 single point of a slab in our DFT code, 3 runs (96 to 258 atoms): 67 to 849 s each on 16 vCPUs (AMD EPYC, Intel Xeon)."]}